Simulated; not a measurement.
{"series": "Paramagnetic pairs with Zr on a site of Ga in β-Ga₂O₃, at the charge +1", "what_changes": "its partner (a small v is a vacancy)", "about": "These values are gathered from the members' own records, and the series may have further members that aren't given here. A pair of members is compared in the methods that have both. The methods disagree on it if two put it in opposite orders, each by more than any stated margin, and it's otherwise too close to tell if one is within that margin. Signs are counted likewise. A percentage is null where the mean size is within the margin. Agreement between methods doesn't show that they're right.", "quantities": [{"quantity": "the principal hyperfine coupling of ⁶⁹Ga, for the shell and along the axis where it's largest in HSE06, in MHz", "methods_and_checks": ["These are calculated by DFT in VASP, in HSE06, a dielectric-dependent PBE0, r²SCAN and PBEsol, all at HSE06's static structure, with no spin–orbit coupling. Even in the hybrids, a small isotropic part can be off by tens of per cent or more for that reason, as each record's tests on radicals show. Each cell has one k-point. For the same spin density a coupling goes as 1/S. Against measured couplings, HSE06's median error in size was 7% for nuclei other than transition-metal guests' own, which passed our check, and 39% for those, which missed it: d³ and d⁵ ions were too small, and the d⁷ and d⁸ ions of Co, Ni and Cu too large."], "members": [{"member": "Be_Ga, S = 1/2", "note": "on site 1 of Ga's 2 kinds (4 O at a mean 1.84 Å in the crystal) and site 2 of Ga's 2 kinds (6 O at a mean 2.00 Å in the crystal); a small coupling of Zr is rough", "HSE06": -47.6, "DD-PBE0": -47.1, "r²SCAN": -49.2, "PBEsol": -52.2}, {"member": "Ca_Ga, S = 1/2", "note": "on site 2 of Ga's 2 kinds (6 O at a mean 2.00 Å in the crystal) and site 2 of Ga's 2 kinds (6 O at a mean 2.00 Å in the crystal); a small coupling of Zr is rough", "HSE06": -76.0, "DD-PBE0": -75.6, "r²SCAN": -76.3, "PBEsol": -57.3}, {"member": "Fe_Ga, S = 5/2", "note": "on site 2 of Ga's 2 kinds (6 O at a mean 2.00 Å in the crystal) and site 2 of Ga's 2 kinds (6 O at a mean 2.00 Å in the crystal); a small coupling of Zr is rough", "HSE06": 7.05, "DD-PBE0": 6.9, "r²SCAN": 8.61, "PBEsol": 11.7}, {"member": "Li_Ga, S = 1", "note": "on site 1 of Ga's 2 kinds (4 O at a mean 1.84 Å in the crystal) and site 2 of Ga's 2 kinds (6 O at a mean 2.00 Å in the crystal); a small coupling of Zr is rough", "HSE06": -41.6, "DD-PBE0": -41.5, "r²SCAN": -42.5, "PBEsol": -37.4}, {"member": "Ti_Ga, S = 1/2", "note": "on site 2 of Ga's 2 kinds (6 O at a mean 2.00 Å in the crystal) and site 2 of Ga's 2 kinds (6 O at a mean 2.00 Å in the crystal); a small coupling of Zr is rough; the PAW file's error in its metal's a is large. In PBEsol this coupling differs between the one k-point and a mesh by 21% of the larger.", "HSE06": 117.0, "DD-PBE0": 114.0, "r²SCAN": 154.0, "PBEsol": 103.0}, {"member": "Zn_Ga, S = 1/2", "note": "on site 1 of Ga's 2 kinds (4 O at a mean 1.84 Å in the crystal) and site 2 of Ga's 2 kinds (6 O at a mean 2.00 Å in the crystal); a small coupling of Zr is rough", "HSE06": -63.3, "DD-PBE0": -63.3, "r²SCAN": -64.4, "PBEsol": -51.9}], "agreement": {"margin": 1.0, "all methods": {"on_each_member's_sign": {"agree": 6, "disagree": 0}, "on_each_pair's_order": {"agree": 14, "disagree": 0, "too_close_to_tell": 1}}, "DD-PBE0 against HSE06": {"on_each_member's_sign": {"agree": 6, "disagree": 0}, "on_each_pair's_order": {"agree": 15, "disagree": 0}, "mean_difference": -0.358, "mean_absolute_difference_as_percent_of_the_mean_size": 1.2, "mean_absolute_difference_in_changes_between_members_as_percent_of_their_mean_size": 1.6}, "r²SCAN against HSE06": {"on_each_member's_sign": {"agree": 6, "disagree": 0}, "on_each_pair's_order": {"agree": 15, "disagree": 0}, "mean_difference": 5.78, "mean_absolute_difference_as_percent_of_the_mean_size": 12.0, "mean_absolute_difference_in_changes_between_members_as_percent_of_their_mean_size": 17.1}, "PBEsol against HSE06": {"on_each_member's_sign": {"agree": 6, "disagree": 0}, "on_each_pair's_order": {"agree": 14, "disagree": 0, "too_close_to_tell": 1}, "mean_difference": 3.39, "mean_absolute_difference_as_percent_of_the_mean_size": 16.3, "mean_absolute_difference_in_changes_between_members_as_percent_of_their_mean_size": 17.9}}}, {"quantity": "the principal hyperfine coupling of ¹⁷O, for the shell and along the axis where it's largest in HSE06, in MHz", "methods_and_checks": ["These are calculated by DFT in VASP, in HSE06, a dielectric-dependent PBE0, r²SCAN and PBEsol, all at HSE06's static structure, with no spin–orbit coupling. Even in the hybrids, a small isotropic part can be off by tens of per cent or more for that reason, as each record's tests on radicals show. Each cell has one k-point. For the same spin density a coupling goes as 1/S. Against measured couplings, HSE06's median error in size was 7% for nuclei other than transition-metal guests' own, which passed our check, and 39% for those, which missed it: d³ and d⁵ ions were too small, and the d⁷ and d⁸ ions of Co, Ni and Cu too large."], "members": [{"member": "Be_Ga, S = 1/2", "note": "on site 1 of Ga's 2 kinds (4 O at a mean 1.84 Å in the crystal) and site 2 of Ga's 2 kinds (6 O at a mean 2.00 Å in the crystal); a small coupling of Zr is rough", "HSE06": -319.0, "DD-PBE0": -322.0, "r²SCAN": -349.0, "PBEsol": -219.0}, {"member": "Ca_Ga, S = 1/2", "note": "on site 2 of Ga's 2 kinds (6 O at a mean 2.00 Å in the crystal) and site 2 of Ga's 2 kinds (6 O at a mean 2.00 Å in the crystal); a small coupling of Zr is rough", "HSE06": -306.0, "DD-PBE0": -311.0, "r²SCAN": -304.0, "PBEsol": -177.0}, {"member": "Fe_Ga, S = 5/2", "note": "on site 2 of Ga's 2 kinds (6 O at a mean 2.00 Å in the crystal) and site 2 of Ga's 2 kinds (6 O at a mean 2.00 Å in the crystal); a small coupling of Zr is rough", "HSE06": -19.3, "DD-PBE0": -19.3, "r²SCAN": -21.6, "PBEsol": -18.0}, {"member": "Li_Ga, S = 1", "note": "on site 1 of Ga's 2 kinds (4 O at a mean 1.84 Å in the crystal) and site 2 of Ga's 2 kinds (6 O at a mean 2.00 Å in the crystal); a small coupling of Zr is rough", "HSE06": -159.0, "DD-PBE0": -160.0, "r²SCAN": -176.0, "PBEsol": -108.0}, {"member": "Ti_Ga, S = 1/2", "note": "on site 2 of Ga's 2 kinds (6 O at a mean 2.00 Å in the crystal) and site 2 of Ga's 2 kinds (6 O at a mean 2.00 Å in the crystal); a small coupling of Zr is rough; the PAW file's error in its metal's a is large. In PBEsol this coupling differs between the one k-point and a mesh by 27% of the larger.", "HSE06": 8.64, "DD-PBE0": 8.5, "r²SCAN": 5.96, "PBEsol": 6.38}, {"member": "Zn_Ga, S = 1/2", "note": "on site 1 of Ga's 2 kinds (4 O at a mean 1.84 Å in the crystal) and site 2 of Ga's 2 kinds (6 O at a mean 2.00 Å in the crystal); a small coupling of Zr is rough", "HSE06": -290.0, "DD-PBE0": -295.0, "r²SCAN": -289.0, "PBEsol": -194.0}], "agreement": {"margin": 1.0, "all methods": {"on_each_member's_sign": {"agree": 6, "disagree": 0}, "on_each_pair's_order": {"agree": 14, "disagree": 1}}, "DD-PBE0 against HSE06": {"on_each_member's_sign": {"agree": 6, "disagree": 0}, "on_each_pair's_order": {"agree": 15, "disagree": 0}, "mean_difference": -2.36, "mean_absolute_difference_as_percent_of_the_mean_size": 1.3, "mean_absolute_difference_in_changes_between_members_as_percent_of_their_mean_size": 1.6}, "r²SCAN against HSE06": {"on_each_member's_sign": {"agree": 6, "disagree": 0}, "on_each_pair's_order": {"agree": 15, "disagree": 0}, "mean_difference": -8.16, "mean_absolute_difference_as_percent_of_the_mean_size": 5.0, "mean_absolute_difference_in_changes_between_members_as_percent_of_their_mean_size": 8.2}, "PBEsol against HSE06": {"on_each_member's_sign": {"agree": 6, "disagree": 0}, "on_each_pair's_order": {"agree": 14, "disagree": 1}, "mean_difference": 62.5, "mean_absolute_difference_as_percent_of_the_mean_size": 34.4, "mean_absolute_difference_in_changes_between_members_as_percent_of_their_mean_size": 37.9}}}]}